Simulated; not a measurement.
{"step": "Al(C2H5)Cl2* → Al(C2H5)Cl* + Cl*", "face": "RuAl(100)", "method": "r²SCAN+rVV10 single points in two plane-wave PAW programs, our DFT code and VASP 6.6.1 (at 600 eV, mostly on its GW or hard potentials, with real-space projectors and from a rough start in RPBE), on a saddle and the minima on its two sides, as rev-vdW-DF2 made them from a learned potential's path. They share the slab of 84 atoms, the k-mesh and the smearing. Both values are without spin, so that they can be compared. rev-vdW-DF2 found no moment at the saddle, though r²SCAN may have a lower, magnetic state. The minima needn't be the lowest states of the reactants and products, and a star marks what is adsorbed. This tests the programs, and says nothing of the functional's own error.", "bonded": {"before": "Al to 4 Al and 1 Ru; Cl to 1 Al (×2)", "top": "Al to 4 Al and 1 Ru; Cl to 1 Al (×2)", "after": "Al to 4 Al and 1 Ru; Cl to 1 Al (×2)"}, "top_above_the_minimum_before_it_eV": {"our DFT code": 0.649, "VASP": 0.652, "difference": "0.003 eV, 0.5% of their mean size"}, "top_above_the_minimum_after_it_eV": {"our DFT code": 0.051, "VASP": 0.056, "difference": "0.005 eV, of values near zero"}, "run_times": ["r²SCAN+rVV10 single point on a slab in our DFT code, with a search for lower electronic states, 3 runs (94 atoms): 153 to 186 s each on 16 vCPUs (AMD EPYC)."]}